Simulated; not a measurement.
{"formula": "Ca2AcSbO6", "space_group": "Pc", "property": "Bader charges", "method": {"name": "r²SCAN, with Bader's analysis of the density", "program": "our DFT code", "known_error": "In our tests on over 100 crystals, our DFT code's and VASP's mean charges of an element differed by 0.01 e in the median, and by about 0.3 e at most, in perchlorates, where our DFT code's match a calculation with all the electrons."}, "notes": ["Sites are numbered by element in the order of the structure's list, and are given only where an element's atoms differ by 0.05 e or more.", "A Bader charge is not an oxidation state: in a salt it's usually smaller, and in an alloy it also counts how the atoms share the space.", "Our own script averages the atoms' charges, and gives any maximum of the density on a bond between two like atoms of a non-metal or metalloid to those atoms.", "The values leave out spin–orbit coupling.", "The remaining notes are on the crystal's structure and ground state.", "The gap in r²SCAN is typically 20 to 30% too narrow, by our tests."], "structure": {"cell": {"a": 5.749, "b": 5.918, "c": 10.029, "beta": 124.78}, "sites": [["Ca", "2a", 0, 0.1963, 0], ["Ca", "2a", 0.2639, 0.2498, 0.7478], ["Ac", "2a", 0.5227, 0.2909, 0.4958], ["Sb", "2a", 0.761, 0.2488, 0.2447], ["O", "2a", 0.0824, 0.2034, 0.4763], ["O", "2a", 0.4211, 0.2842, 0.0164], ["O", "2a", 0.5338, 0.0556, 0.2914], ["O", "2a", 0.6467, 0.4697, 0.8059], ["O", "2a", 0.8946, 0.02, 0.6866], ["O", "2a", 0.9915, 0.4332, 0.1939]], "relaxed_in": "r²SCAN", "starting_structure": "a guess, made by putting other elements into another crystal's structure, and relaxing or resizing it with learned potentials"}, "values": {"mean_charges_e": {"Ca": 1.59, "Ac": 2.28, "Sb": 3.02, "O": -1.41}, "charges_of_unlike_sites_e": {"Ca1": 1.62, "Ca2": 1.57}, "mean_basin_volumes_Å3": {"Ca": 11.8, "Ac": 21.0, "Sb": 8.8, "O": 14.5}}, "ground_state": {"method": "r²SCAN", "program": "our DFT code", "energy_above_hull_meV_per_atom": 0, "magnetic_order": "none"}, "run_times": {"this_property": ["Our DFT code, r²SCAN single point with Bader charges (20 atoms, 150 k-points): 49 s on 16 vCPUs (Intel Xeon)."]}}